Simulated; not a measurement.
{"property": "how strain changes a point defect's energies", "host": "wurtzite AlN", "formula": "AlN", "defect": "C on a site of N paired with Mg on a site of Al", "symbol": "C_N–Mg_Al", "method": "Plane-wave PAW DFT, in a supercell of 300 sites with one k-point at Γ, Gaussian smearing of 0.01 eV and no symmetry, at 0 K and without vibrations, dispersion or spin–orbit coupling. Each charge starts from its own lowest site, structure and spin, which a search of many sites, rebonded shapes and random moves had found in r²SCAN and HSE06, without strain and with an older build. HSE06 relaxed the atoms to 0.005 eV/Å without strain, and to 0.01 at each strain of the series. DD-r²SCAN and r²SCAN each moved the atoms again, without strain. Each method has its own lattice and elastic constants, and its cutoff's middle is 510 eV in HSE06, 570 eV in DD-r²SCAN and 570 eV in r²SCAN. DD-r²SCAN is a dielectric-dependent global hybrid on r²SCAN, whose 23.6% of exact exchange is the inverse of r²SCAN's optical permittivity. G₀W₀ gives only the slope of the host's gap, on r²SCAN's orbitals and lattice and among 6×6×2 k-points, and warned that its gap or screening isn't converged. Each relaxed cell was searched for lower electronic states, with an open shell's net spin held. A strained one starts from the unstrained structure and magnetic order, so another form may come lower under strain. Dipoles come from the stress less the perfect supercell's, averaged over the defect's own symmetry. Charged formation energies have Kumagai and Oba's correction, with r²SCAN's static permittivity and its slope in the strain. Their dipoles take the band edge's own slope, in place of the program's estimated offset.", "known_error": "Against measurements, and as a share of their mean size, HSE06 missed the volumes of 12 dopants in Si, Ge, GaAs and diamond by 20% on average, the pressure shifts of 16 levels in Si, Ge, GaAs and InP by 19%, and the traceless dipoles of 6 defects in Si and diamond by 26%, with every clear sign right. Most of those levels' shifts are largely the band's own. No other host was checked, and so no oxide or nitride.", "definitions": "Strain and stress are positive in tension. The conventional cell's a lies along x and its b in the plane of x and y, and tensors are listed as xx, yy, zz, yz, xz and xy. The elastic dipole is minus the formation energy's slope in the strain, with the atoms' chemical potentials fixed. The relaxation volume is that energy's slope in the pressure, where 1 Å³ is 6.24 meV/GPa. It's the crystal's change of volume at a fixed number of sites. An atom's listed neighbours are only its nearest, and may leave out bonds that are over about a tenth longer. A charged defect's values depend on where its electrons go, and have the Fermi level tied to the valence band's top unless they name the conduction band. Where a strain splits either edge, dipoles and slopes take its mean, while the series takes the highest valence state and the lowest conduction one. Under biaxial strain the crystal is a film on the named plane with a free face, and under uniaxial stress a bar along the named direction with free sides, both by linear elasticity. Slopes are for the printed orientation under each equivalent plane or direction. The series takes at each sign the one that lowers the energy most, as if the defect could turn. Each charge is oriented and turned by itself, so the difference of two charges' printed slopes needn't be a level's. The values hold only for the printed form and its copies under the host's symmetry. Any form on an unlike site or along an unlike bond (basal instead of along c, or the reverse) wasn't strained, though it can lie close in energy and have slopes of the other sign.", "notes": ["At the charge 0: Another spin lay close in the search, so the spin is uncertain.", "At the charge -2: In the search this pair lay above its separated parts at every Fermi level, so it isn't bound, and would last only while they can't move.", "By the search it can also take the charge +4 and +5, at which it wasn't strained."], "host_crystal": {"space_group": "P6_3mc", "a_b_c_Å": {"HSE06": [3.105, 3.105, 4.968], "DD-r²SCAN": [3.094, 3.094, 4.951], "r²SCAN": [3.107, 3.107, 4.979]}, "volume_per_atom_Å3": {"HSE06": 10.37, "DD-r²SCAN": 10.26, "r²SCAN": 10.41}, "bulk_modulus_GPa": {"HSE06": 212, "DD-r²SCAN": 220, "r²SCAN": 210}, "elastic_constants_in_HSE06_GPa": {"C11": 406, "C12": 140, "C13": 110, "C33": 381, "C44": 123, "C66": 133}, "band_gap_eV": {"HSE06": 5.62, "DD-r²SCAN": 6.79, "r²SCAN": 4.91}, "gap_under_pressure_meV_per_GPa": {"HSE06": 43.7, "DD-r²SCAN": 43.8, "r²SCAN": 42.1, "G₀W₀": 47.5}, "dipole_to_add_per_unit_charge_for_the_conduction_band_in_HSE06_eV": [12.2, 12.2, 4.4, 0.0, 0.0, 0.0]}, "states": [{"charge": 0, "net_spin_μB": 2, "structure_in_HSE06": {"point_group_within_0.04_Å": "m", "in_words": "One Mg has 3 N at 1.99 Å and 1 C at 2.24 Å, and lies 0.18 Å from a site of Al, which in the perfect crystal has 4 neighbours at a mean 1.89 Å. One C has 3 Al at 1.95 to 2.02 Å and 1 Mg at 2.24 Å, and lies 0.17 Å from a site of N, which in the perfect crystal has 4 neighbours at a mean 1.89 Å. The largest moments, in μB, are 1.09 on C, 0.11 on Al and 0.11 on Al.", "nearest_atoms_Å": ["Mg 0.00 0.03 -1.12", "C 0.00 -0.03 1.12", "Al 0.00 -1.92 1.57", "N 0.00 -1.91 -1.56", "N 1.67 1.01 -1.55", "N -1.67 1.01 -1.55", "Al 1.64 1.05 1.58", "Al -1.65 1.05 1.58"]}, "Bader_charges_and_volumes_in_HSE06": "Mg +1.68 e and 4.9 Å³; C -1.86 e and 18.5 Å³; the perfect host's Al +2.48 e and 3.7 Å³; the perfect host's N -2.48 e and 17.0 Å³", "elastic_dipole_eV": {"HSE06": [10.6, 17.4, 7.4, -0.4, 0.0, 0.0], "DD-r²SCAN": [10.9, 18.1, 7.7, -0.4, 0.0, 0.0], "r²SCAN": [10.5, 17.1, 6.9, -0.3, 0.0, 0.0]}, "relaxation_volume_Å3": {"HSE06": 8.7, "DD-r²SCAN": 8.7, "r²SCAN": 8.6}, "slopes_of_the_formation_energy": {"meV_per_%_of_biaxial_strain": {"(0 0 1)": {"HSE06": -237, "DD-r²SCAN": -246, "r²SCAN": -237}}, "meV_per_%_of_strain_under_uniaxial_stress": {"[1 0 0]": {"HSE06": -40, "DD-r²SCAN": -42, "r²SCAN": -42}, "[1 1 0], [0 1 0]": {"HSE06": -106, "DD-r²SCAN": -111, "r²SCAN": -106}}}}, {"charge": -1, "net_spin_μB": 1, "structure_in_HSE06": {"point_group_within_0.04_Å": "3m", "in_words": "One Mg has 3 N at 2.01 Å and 1 C at 2.16 Å, and lies on a site of Al, which in the perfect crystal has 4 neighbours at a mean 1.89 Å. One C has 3 Al at 1.91 Å and 1 Mg at 2.16 Å, and lies 0.20 Å from a site of N, which in the perfect crystal has 4 neighbours at a mean 1.89 Å. The largest moments, in μB, are 0.55 on C.", "nearest_atoms_Å": ["Mg 0.00 0.00 -1.08", "C 0.00 0.00 1.08", "Al 0.00 -1.87 1.47", "Al 1.62 0.94 1.47", "Al -1.62 0.94 1.47", "N 0.00 -1.93 -1.63", "N 1.67 0.97 -1.63", "N -1.67 0.97 -1.63"]}, "Bader_charges_and_volumes_in_HSE06": "Mg +1.68 e and 4.9 Å³; C -2.43 e and 19.4 Å³", "elastic_dipole_eV": {"HSE06": [18.1, 18.1, 0.7, 0.0, 0.0, 0.0], "DD-r²SCAN": [18.7, 18.7, 0.8, 0.0, 0.0, 0.0], "r²SCAN": [17.9, 17.9, 0.1, 0.0, 0.0, 0.0]}, "relaxation_volume_Å3": {"HSE06": 8.7, "DD-r²SCAN": 8.7, "r²SCAN": 8.6}, "relaxation_volume_with_the_Fermi_level_at_the_conduction_band_Å3": {"HSE06": 1.7, "DD-r²SCAN": 1.7, "r²SCAN": 1.8}, "slopes_of_the_formation_energy": {"meV_per_%_of_biaxial_strain": {"(0 0 1)": {"HSE06": -358, "DD-r²SCAN": -369, "r²SCAN": -357}}, "meV_per_%_of_strain_under_uniaxial_stress": {"[1 0 0], [1 1 0], [0 1 0]": {"HSE06": -127, "DD-r²SCAN": -131, "r²SCAN": -127}}}}, {"charge": -2, "net_spin_μB": 0, "structure_in_HSE06": {"point_group_within_0.1_Å": "3m", "in_words": "One Mg has 3 N at 2.05 Å and 1 C at 2.09 Å, and lies on a site of Al, which in the perfect crystal has 4 neighbours at a mean 1.89 Å. One C has 3 Al at 1.86 Å and 1 Mg at 2.09 Å, and lies 0.23 Å from a site of N, which in the perfect crystal has 4 neighbours at a mean 1.89 Å.", "nearest_atoms_Å": ["Mg 0.00 0.00 -1.04", "C 0.00 0.00 1.04", "Al 0.00 -1.82 1.42", "Al 1.58 0.91 1.42", "Al -1.58 0.91 1.42", "N 0.00 -1.93 -1.73", "N 1.68 0.97 -1.73", "N -1.68 0.97 -1.73"]}, "Bader_charges_and_volumes_in_HSE06": "Mg +1.67 e and 4.9 Å³; C -3.05 e and 20.6 Å³", "elastic_dipole_eV": {"HSE06": [22.9, 22.9, -3.8, 0.0, 0.0, 0.0], "DD-r²SCAN": [23.6, 23.6, -3.9, 0.0, 0.0, 0.0], "r²SCAN": [22.4, 22.4, -4.3, 0.0, 0.0, 0.0]}, "relaxation_volume_Å3": {"HSE06": 9.7, "DD-r²SCAN": 9.6, "r²SCAN": 9.5}, "relaxation_volume_with_the_Fermi_level_at_the_conduction_band_Å3": {"HSE06": -4.3, "DD-r²SCAN": -4.4, "r²SCAN": -4.0}, "slopes_of_the_formation_energy": {"meV_per_%_of_biaxial_strain": {"(0 0 1)": {"HSE06": -479, "DD-r²SCAN": -494, "r²SCAN": -473}}, "meV_per_%_of_strain_under_uniaxial_stress": {"[1 0 0], [1 1 0], [0 1 0]": {"HSE06": -170, "DD-r²SCAN": -176, "r²SCAN": -169}}}}], "levels": [{"transition": "(0/-1)", "above_the_valence_band_eV": {"HSE06": 1.26, "DD-r²SCAN": 1.75, "r²SCAN": 0.8}, "growth_of_its_distance_from_the_valence_band_meV_per_GPa": {"HSE06": 0, "DD-r²SCAN": 0, "r²SCAN": 0}, "growth_of_its_distance_from_the_conduction_band_meV_per_GPa": {"HSE06": 44, "DD-r²SCAN": 44, "r²SCAN": 42}}, {"transition": "(-1/-2)", "above_the_valence_band_eV": {"HSE06": 3.06, "DD-r²SCAN": 3.68, "r²SCAN": 2.58}, "growth_of_its_distance_from_the_valence_band_meV_per_GPa": {"HSE06": 6, "DD-r²SCAN": 6, "r²SCAN": 6}, "growth_of_its_distance_from_the_conduction_band_meV_per_GPa": {"HSE06": 38, "DD-r²SCAN": 38, "r²SCAN": 36}}], "agreement_of_the_methods": "Each of the defect's volumes and slopes has 3 methods. Of the 15 that aren't close to zero, they agree on every sign, and their range is a median 4% of the largest size. They agree on the order of the charges' volumes.", "series_in_HSE06": {"hydrostatic_pressure": {"volume_change_%": [-1.5, 0.0, 1.5], "pressure_GPa": [3.27, 0.0, -3.08], "band_gap_eV": [5.761, 5.623, 5.485], "charge_0": {"change_in_formation_energy_meV": [173, 0, -172], "mean_distance_from_Mg_to_its_3_nearest_N_Å": [1.977, 1.988, 1.999], "mean_distance_from_C_to_its_3_nearest_Al_Å": [1.984, 1.995, 2.006]}, "charge_-1": {"change_in_formation_energy_meV": [172, 0, -173], "mean_distance_from_Mg_to_its_3_nearest_N_Å": [1.999, 2.01, 2.022], "mean_distance_from_C_to_its_3_nearest_Al_Å": [1.902, 1.911, 1.919]}, "charge_-2": {"change_in_formation_energy_meV": [190, 0, -190], "mean_distance_from_Mg_to_its_3_nearest_N_Å": [2.038, 2.051, 2.064], "mean_distance_from_C_to_its_3_nearest_Al_Å": [1.852, 1.859, 1.866]}, "(0/-1)_above_the_valence_band_eV": [1.256, 1.257, 1.256], "(-1/-2)_above_the_valence_band_eV": [3.074, 3.056, 3.039]}, "biaxial_strain_on_(0 0 1)": {"strain_%": [-2.0, -1.0, 0.0, 1.0, 2.0], "stress_GPa": [-10.51, -5.05, 0.0, 4.65, 8.92], "volume_change_per_unit_strain": 1.42, "band_gap_eV": [6.014, 5.84, 5.623, 5.405, 5.189], "rise_of_the_valence_top_beyond_its_mean_slope_meV": [28, -2, 0, -4, -15], "charge_0": {"change_in_formation_energy_meV": [460, 234, 0, -240, -483], "mean_distance_from_Mg_to_its_3_nearest_N_Å": [1.959, 1.973, 1.988, 2.003, 2.02], "mean_distance_from_C_to_its_3_nearest_Al_Å": [1.965, 1.98, 1.995, 2.01, 2.025]}, "charge_-1": {"change_in_formation_energy_meV": [690, 361, 0, -354, -698], "mean_distance_from_Mg_to_its_3_nearest_N_Å": [1.982, 1.996, 2.01, 2.025, 2.041], "mean_distance_from_C_to_its_3_nearest_Al_Å": [1.886, 1.898, 1.911, 1.923, 1.936]}, "charge_-2": {"change_in_formation_energy_meV": [879, 479, 0, -477, -950], "mean_distance_from_Mg_to_its_3_nearest_N_Å": [2.018, 2.034, 2.051, 2.068, 2.084], "mean_distance_from_C_to_its_3_nearest_Al_Å": [1.835, 1.846, 1.859, 1.874, 1.889]}, "(0/-1)_above_the_valence_band_eV": [1.486, 1.384, 1.257, 1.143, 1.042], "(-1/-2)_above_the_valence_band_eV": [3.246, 3.174, 3.056, 2.933, 2.804]}, "uniaxial_stress_along_[1 0 0]_unless_another_is_named": {"strain_%": [-1.0, 0.0, 1.0], "stress_GPa": [-3.53, 0.0, 3.35], "volume_change_per_unit_strain": 0.51, "band_gap_eV": [5.698, 5.623, 5.544], "charge_0": {"direction": ["[1 0 0]", null, "[1 1 0]"], "change_in_formation_energy_meV": [35, 0, -122], "mean_distance_from_Mg_to_its_3_nearest_N_Å": [1.982, 1.988, 1.993], "mean_distance_from_C_to_its_3_nearest_Al_Å": [1.99, 1.995, 2.002]}, "charge_-1": {"change_in_formation_energy_meV": [126, 0, -128], "mean_distance_from_Mg_to_its_3_nearest_N_Å": [2.005, 2.01, 2.016], "mean_distance_from_C_to_its_3_nearest_Al_Å": [1.906, 1.911, 1.915]}, "charge_-2": {"change_in_formation_energy_meV": [169, 0, -172], "mean_distance_from_Mg_to_its_3_nearest_N_Å": [2.045, 2.051, 2.057], "mean_distance_from_C_to_its_3_nearest_Al_Å": [1.854, 1.859, 1.864]}, "(0/-1)_above_the_valence_band_eV": [1.347, 1.257, 1.25], "(-1/-2)_above_the_valence_band_eV": [3.099, 3.056, 3.013]}}, "run_times": ["HSE06 relaxation and search for lower states of the perfect supercell, in the DFT code (300 atoms): 30 s on one H100.", "HSE06 relaxation and search for lower states, in the DFT code, 3 runs (300 atoms): 36 to 41 s each on one H100.", "HSE06 relaxations and searches for lower states under strain of the perfect supercell, in the DFT code, 4 runs (300 atoms): 50 to 97 s each on one H200.", "HSE06 relaxations and searches for lower states under strain, in the DFT code, 3 runs (300 atoms): 188 to 244 s each on one H100.", "DD-r²SCAN relaxation and search for lower states of the perfect supercell, in the DFT code (300 atoms): 43 s on one H200.", "DD-r²SCAN relaxation and search for lower states, in the DFT code, 3 runs (300 atoms): 44 to 68 s each on one H100.", "r²SCAN relaxation and search for lower states of the perfect supercell, in the DFT code (300 atoms): 66 s on 16 vCPUs (AMD EPYC).", "r²SCAN relaxation and search for lower states, in the DFT code, 3 runs (300 atoms): 167 to 279 s each on 16 vCPUs (AMD EPYC 9755)."]}